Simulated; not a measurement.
{"formula": "Zr2Ir5Ga", "space_group": "Pbam", "property": "orbital make-up of the electronic states", "method": {"name": "r²SCAN, with Löwdin's projections of the states", "program": "our DFT code", "known_error": "In our tests on 61 crystals, our DFT code and VASP agreed within 0.05 eV on a centre and 1 point on a share nine times in ten, but another choice of orbitals often changes a share by 10 to 60% of itself, and typically moves a centre by 0.1 eV, or by 0.3 for an early metal's d and 0.7 for a metal's p."}, "notes": ["Our DFT code projects the states on free atoms' orbitals, made orthogonal by Löwdin's method, and our own script averages over energy, so counts and shares are approximate.", "A shell's centre is the mean energy of the middle 80% of its filled states, over all its element's atoms, and its marks are the means around their 10% and 90% points. Its count includes its share of the bonds, so a formally empty shell has one too.", "Energies are from the Fermi level, and states are counted down to −12 eV, or −17 for Zr 4d, Ga 4s and Ga 4p. A shell may have gaps between its marks, so its centre is a mean and needn't be a level. Weight in a distant band can pull a mark far out, and the centre too.", "Densities of states are of both spins, and are converged to about 5%, except beside narrow peaks and in dips. Those at the Fermi level are averaged over about 0.1 eV, so beside a steep edge they take in its tail.", "The rest of the states lies in shells that aren't named, such as most elements' outer s, or in no orbital, as between the atoms. Most metals' empty p shells aren't projected on, so their neighbours' counts and shares take in part of that weight.", "These states are calculated without spin–orbit coupling, which would split Ir 5d."], "structure": {"cell": {"a": 5.559, "b": 11.067, "c": 4.051}, "sites": [["Zr", "4g", 0.2027, 0.1358, 0], ["Ir", "2b", 0, 0, 0.5], ["Ir", "4g", 0.2055, 0.3854, 0], ["Ir", "4h", 0.0445, 0.7528, 0.5], ["Ga", "2d", 0, 0.5, 0.5]], "relaxed_in": "r²SCAN", "starting_structure": "a guess, made by putting other elements into another crystal's structure, and relaxing or resizing it with learned potentials"}, "values": {"filled_shells": {"Zr 4d": {"electrons_per_atom": 3.0, "centre_eV": -3.57, "lower_mark_eV": -6.1, "upper_mark_eV": -1.1}, "Ir 5d": {"electrons_per_atom": 7.9, "centre_eV": -3.12, "lower_mark_eV": -5.4, "upper_mark_eV": -1.1}, "Ga 4s": {"electrons_per_atom": 1.1, "centre_eV": -7.63, "lower_mark_eV": -9.3, "upper_mark_eV": -2.7}, "Ga 4p": {"electrons_per_atom": 2.4, "centre_eV": -3.93, "lower_mark_eV": -6.7, "upper_mark_eV": -1.1}}, "states_at_the_fermi_level_per_eV_per_atom": 0.5, "mean_states_per_eV_per_atom_in_ranges_from_the_fermi_level": {"−1.5 to 0 eV": 0.77, "−0.3 to 0 eV": 0.35, "0 to 0.3 eV": 0.41, "0 to 1.5 eV": 0.31}, "shares_at_the_fermi_level_percent": {"Ir 5d": 83, "Zr 4d": 7, "Ga 4p": 3, "the rest": 8}, "states_at_the_fermi_level_per_eV_per_atom_of_its_element": {"Zr 4d": 0.13, "Ir 5d": 0.66, "Ga 4s": 0.018, "Ga 4p": 0.11}}, "ground_state": {"method": "r²SCAN", "program": "our DFT code", "energy_above_hull_meV_per_atom": 0, "magnetic_order": "none"}, "notes_on_the_results": {"notes": ["Within 1.5 eV of the Fermi level the density of states, per eV and atom and averaged over about 0.1 eV, is highest (1.24) at −1.30 eV. Within 1.5 eV of the Fermi level it is lowest (0.076) at +0.85 eV."]}, "run_times": {"this_property": ["Our DFT code, r²SCAN single point with density of states (16 atoms, 252 k-points, 1,152-point k-mesh for the density of states): 58 s on 16 vCPUs (AMD EPYC)."]}}